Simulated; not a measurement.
{"subject": "Diffusion of the Ni vacancy along the Σ5 (310)[001] symmetric tilt boundary of NiSi2 (fluorite)", "series": ["Vacancies, alone or with a guest, diffusing along the Σ5 (310)[001] symmetric tilt boundary of NiSi2 (fluorite), in which the moving element changes", "Diffusion of the Ni vacancy along grain boundaries of NiSi2 (fluorite), in which the boundary changes"], "method": "Plane-wave PAW r²SCAN, at a cutoff of 480 eV, with no spin–orbit coupling, zero-point energy, tunnelling or entropy. The periodic cell has 168 sites and one defect, 10.1 Å from its images. Its size is fixed, as are the atoms at its second boundary, 12.3 Å away. The perfect crystal's cell has 96 sites, and meshes that are about as dense. A learned potential proposed the defect's forms and the hops between them, some of several atoms at once, within about 4.5 Å of the boundary. An optimiser of ours then relaxed on r²SCAN's forces the forms that might be lowest, and the forms and saddles of the lowest routes, aiming at 0.03 eV/Å, on 4 k-points and with a Gaussian smearing of 0.25 eV. Those runs had no spin. Hops in which atoms pass from site to site in a ring round the cell, or that take an antisite about half its width from the rest of the defect, were left out. Each relaxed hop was traced from end to end, in steps that move no atom by more than about 1 Å, so a short one may have no points but its ends and its top. No frequencies were calculated. Each energy is a single point on 28 k-points, with a search for lower electronic states, extrapolated from a smearing of 0.15 eV. There the program solves a few k-points and interpolates to the rest, and the search's trials take a coarser mesh. The other methods are such single points on r²SCAN's deciding structures, on 28 k-points, scaled to their own volume of NiSi2: PBEsol (360 eV, lengths × 1.0007) and RPBE (360 eV, lengths × 1.0174). Lengths, charges and moments are r²SCAN's. A route is a chain of hops that carries the defect on without end, at least partly along the named direction, and its migration barrier is its highest point over that defect's lowest form. Either element could hop into the vacancy, making antisites near it (up to three in the search's starts), so the defect is any such group that lacks one Ni atom, and it travels whole. Routes that need a second vacancy are left out. The clean boundary has the crystal's composition, and a strongly bound defect may mean that a real one doesn't. Each migration barrier counts from the lowest state in its own cell, so where the boundary binds the mover it can have a higher one than the crystal and still carry more.", "known_errors": "In random cases without a gap, a second search, twice as hard and on another potential, changed the easiest direction's value by 0.03 eV on average (2% of the mean value), and by over 0.1 eV in 4 of 32, and the other direction's by 0.02 eV on average (1% of the mean value), and by over 0.1 eV in 3 of 32. In tests, mostly of metals' grain boundaries, a new search in a cell of about twice the area changed the easiest direction's value by 0.15 eV on average (8% of the mean value), and by over 0.1 eV in 7 of 12, and the other direction's by 0.13 eV on average (6% of the mean value), and by over 0.1 eV in 3 of 11. One ordered boundary or interface at 0 K isn't a real one, which is more disordered and has many routes. ", "lab_check": "Too few measurements could be compared to pass or fail our migration barriers in conducting compounds. The mean error of r²SCAN was 1.56 eV for 3 loosely measured activation energies of guests in films of TiN (205% of their size, with all of ours too high). Such measurements disagree widely, and a film may have open gaps between its grains.", "clean_boundary": {"method": "r²SCAN", "crystal": "fluorite", "sigma": 5, "disorientation_deg": 36.87, "energy_J_m2": 0.841, "excess_volume_A": 0.36, "roomiest_hole_radius_A": 2.58, "roomiest_hole_radius_in_the_bulk_A": 2.33, "repeat_in_coincidence_cells": 1, "found_by": "A search of 4,698 trials on interatomic potentials, ranked by the learned PET-MAD, varied the grains' slide, the boundary's number of atoms and its repeat, at the crystal's composition. r²SCAN relaxed the lowest candidates, and this is the lowest of those that ended soundly, or the simplest that ties with it."}, "in_the_perfect_crystal": [{"defect": "the Ni vacancy", "searched": {"PET-MAD": {"starts": 76, "forms": 44, "paths": 133}, "r²SCAN": {"forms": 8, "paths": 4}}, "forms": [{"form": "A", "emptiest_Ni_site_before_it_was_emptied": {"neighbours_A": {"Si": [2.33, 2.33, 2.33, 2.33, 2.33, 2.33, 2.33, 2.33]}, "next_atom_beyond_those_A": 3.81, "Voronoi_volume_A3": 11.0}, "nearest_atom_to_that_site_now_A": 2.21, "over_the_lowest_form_eV": {"r²SCAN": 0.0}}, {"form": "B", "antisites": ["Si on Ni, 2.3 Å from the empty site"], "element_of_the_empty_site": "Si", "emptiest_Si_site_before_it_was_emptied": {"neighbours_A": {"Ni": [2.33, 2.33, 2.33, 2.33], "Si": [2.69, 2.69, 2.69, 2.69, 2.69, 2.69]}, "next_atom_beyond_those_A": 3.81, "Voronoi_volume_A3": 14.0}, "nearest_atom_to_that_site_now_A": 2.19, "over_the_lowest_form_eV": {"r²SCAN": 0.36}}, {"form": "C", "antisites": ["Si on Ni, 4.5 Å from the empty site"], "element_of_the_empty_site": "Si", "emptiest_Si_site_before_it_was_emptied": {"neighbours_A": {"Ni": [2.33, 2.33, 2.33, 2.33], "Si": [2.69, 2.69, 2.69, 2.69, 2.69, 2.69]}, "next_atom_beyond_those_A": 3.81, "Voronoi_volume_A3": 14.0}, "nearest_atom_to_that_site_now_A": 2.42, "over_the_lowest_form_eV": {"r²SCAN": 0.92}}, {"form": "D", "antisites": ["Ni on Si, 2.3 Å from the empty site", "Si on Ni, 3.8 Å from the empty site"], "element_of_the_empty_site": "Ni", "emptiest_Ni_site_before_it_was_emptied": {"neighbours_A": {"Si": [2.33, 2.33, 2.33, 2.33, 2.33, 2.33, 2.33, 2.33]}, "next_atom_beyond_those_A": 3.81, "Voronoi_volume_A3": 11.0}, "nearest_atom_to_that_site_now_A": 1.92, "over_the_lowest_form_eV": {"r²SCAN": 1.37}}, {"form": "E", "antisites": ["Ni on Si, 2.7 Å from the empty site", "Si on Ni, 2.3 Å from the empty site", "Si on Ni, 2.3 Å from the empty site"], "element_of_the_empty_site": "Si", "emptiest_Si_site_before_it_was_emptied": {"neighbours_A": {"Ni": [2.33, 2.33, 2.33, 2.33], "Si": [2.69, 2.69, 2.69, 2.69, 2.69, 2.69]}, "next_atom_beyond_those_A": 3.81, "Voronoi_volume_A3": 14.0}, "nearest_atom_to_that_site_now_A": 2.0, "over_the_lowest_form_eV": {"r²SCAN": 1.41}}, {"form": "F", "antisites": ["Ni on Si, 2.3 Å from the empty site", "Si on Ni, 3.8 Å from the empty site"], "element_of_the_empty_site": "Ni", "emptiest_Ni_site_before_it_was_emptied": {"neighbours_A": {"Si": [2.33, 2.33, 2.33, 2.33, 2.33, 2.33, 2.33, 2.33]}, "next_atom_beyond_those_A": 3.81, "Voronoi_volume_A3": 11.0}, "nearest_atom_to_that_site_now_A": 1.97, "over_the_lowest_form_eV": {"r²SCAN": 1.61}}, {"form": "G", "antisites": ["Ni on Si, 4.5 Å from the empty site", "Si on Ni, 3.8 Å from the empty site"], "element_of_the_empty_site": "Ni", "emptiest_Ni_site_before_it_was_emptied": {"neighbours_A": {"Si": [2.33, 2.33, 2.33, 2.33, 2.33, 2.33, 2.33, 2.33]}, "next_atom_beyond_those_A": 3.81, "Voronoi_volume_A3": 11.0}, "nearest_atom_to_that_site_now_A": 2.13, "over_the_lowest_form_eV": {"r²SCAN": 1.81}}, {"form": "H", "antisites": ["Ni on Si, 4.5 Å from the empty site", "Si on Ni, 3.8 Å from the empty site"], "element_of_the_empty_site": "Ni", "emptiest_Ni_site_before_it_was_emptied": {"neighbours_A": {"Si": [2.33, 2.33, 2.33, 2.33, 2.33, 2.33, 2.33, 2.33]}, "next_atom_beyond_those_A": 3.81, "Voronoi_volume_A3": 11.0}, "nearest_atom_to_that_site_now_A": 2.07, "over_the_lowest_form_eV": {"r²SCAN": 2.13}}], "main_hops": [{"hop": 1, "between_forms": ["D", "E"], "atoms_that_move_A": [["Si", 1.59]], "Si_at_the_top": {"neighbours_A": {"Ni": [2.18], "Si": [2.32, 2.32]}, "next_atom_beyond_those_A": 2.66, "Voronoi_volume_A3": 15.7, "Bader_charge_e": 0.25}, "top_over_its_two_ends_eV": {"r²SCAN": [0.27, 0.23]}, "top_over_the_lowest_form_eV": {"r²SCAN": 1.64}}, {"hop": 2, "between_forms": ["A", "D"], "atoms_that_move_A": [["Si", 2.18], ["Ni", 2.17]], "Si_at_the_top": {"neighbours_A": {"Si": [2.36, 2.36, 2.36, 2.48, 2.48, 2.54, 2.6], "Ni": [2.74]}, "next_atom_beyond_those_A": 3.69, "Voronoi_volume_A3": 13.6, "Bader_charge_e": 0.2}, "top_over_its_two_ends_eV": {"r²SCAN": [2.23, 0.86]}, "top_over_the_lowest_form_eV": {"r²SCAN": 2.23}}], "lowest_route_in_any_direction": {"hops_in_a_repeat": 4, "repeat_A": 3.8, "highest_hop": 2, "migration_barrier_eV": {"r²SCAN": 2.23, "PBEsol": 2.15, "RPBE": 1.84}}}], "at_the_boundary": [{"defect": "the Ni vacancy", "searched": {"PET-MAD": {"starts": 792, "forms": 325, "paths": 762}, "r²SCAN": {"forms": 16, "paths": 12, "further_tops_looked_at": 11}}, "forms": [{"form": "A", "emptiest_Ni_site_before_it_was_emptied": {"height_A": 0.18, "neighbours_A": {"Si": [2.25, 2.34, 2.38, 2.46, 2.49, 2.9], "Ni": [2.43, 2.51, 2.72]}, "next_atom_beyond_those_A": 3.46, "Voronoi_volume_A3": 13.3}, "nearest_atom_to_that_site_now_A": 2.14, "over_the_lowest_form_eV": {"r²SCAN": 0.0}}, {"form": "B", "antisites": ["Si on Ni, 3.7 Å from the empty site"], "element_of_the_empty_site": "Si", "emptiest_Si_site_before_it_was_emptied": {"height_A": 1.16, "neighbours_A": {"Ni": [2.29, 2.35, 2.35], "Si": [2.47, 2.52, 2.66, 2.71]}, "next_atom_beyond_those_A": 2.92, "Voronoi_volume_A3": 16.0}, "nearest_atom_to_that_site_now_A": 2.32, "over_the_lowest_form_eV": {"r²SCAN": 0.15}}, {"form": "C", "emptiest_Ni_site_before_it_was_emptied": {"height_A": 0.18, "neighbours_A": {"Si": [2.25, 2.34, 2.38, 2.46, 2.49, 2.9], "Ni": [2.43, 2.51, 2.72]}, "next_atom_beyond_those_A": 3.46, "Voronoi_volume_A3": 13.3}, "nearest_atom_to_that_site_now_A": 1.35, "host_atoms_well_off_their_sites": 1, "over_the_lowest_form_eV": {"r²SCAN": 0.2}}, {"form": "D", "antisites": ["Si on Ni, 2.4 Å from the empty site"], "element_of_the_empty_site": "Si", "emptiest_Si_site_before_it_was_emptied": {"height_A": 0.88, "neighbours_A": {"Ni": [2.35, 2.38, 2.38, 2.45], "Si": [2.37, 2.52, 2.75, 2.89, 3.02]}, "next_atom_beyond_those_A": 3.46, "Voronoi_volume_A3": 14.8}, "nearest_atom_to_that_site_now_A": 1.98, "over_the_lowest_form_eV": {"r²SCAN": 0.22}}, {"form": "E", "antisites": ["Si on Ni, 2.5 Å from the empty site"], "element_of_the_empty_site": "Si", "emptiest_Si_site_before_it_was_emptied": {"height_A": 2.48, "neighbours_A": {"Ni": [2.33, 2.41, 2.42, 2.43, 2.46], "Si": [2.62, 2.67, 2.73, 2.78, 2.83]}, "next_atom_beyond_those_A": 3.51, "Voronoi_volume_A3": 14.2}, "nearest_atom_to_that_site_now_A": 2.29, "over_the_lowest_form_eV": {"r²SCAN": 0.32}}, {"form": "F", "antisites": ["Ni on Si, 3.5 Å from the empty site", "Si on Ni, 2.4 Å from the empty site"], "atoms_between_sites": ["Si"], "element_of_the_empty_site": "Si", "emptiest_Si_site_before_it_was_emptied": {"height_A": 0.88, "neighbours_A": {"Ni": [2.35, 2.38, 2.38, 2.45], "Si": [2.37, 2.52, 2.75, 2.89, 3.02]}, "next_atom_beyond_those_A": 3.46, "Voronoi_volume_A3": 14.8}, "nearest_atom_to_that_site_now_A": 1.85, "over_the_lowest_form_eV": {"r²SCAN": 0.42}}, {"form": "G", "emptiest_Ni_site_before_it_was_emptied": {"height_A": 0.98, "neighbours_A": {"Si": [2.27, 2.28, 2.32, 2.38, 2.39, 2.45, 2.56], "Ni": [2.72]}, "next_atom_beyond_those_A": 3.65, "Voronoi_volume_A3": 13.3}, "nearest_atom_to_that_site_now_A": 1.95, "over_the_lowest_form_eV": {"r²SCAN": 0.53}}, {"form": "H", "antisites": ["Si on Ni, 3.5 Å from the empty site"], "element_of_the_empty_site": "Si", "emptiest_Si_site_before_it_was_emptied": {"height_A": 2.14, "neighbours_A": {"Ni": [2.26, 2.27, 2.28], "Si": [2.37, 2.61, 2.66, 2.66, 2.72, 2.73]}, "next_atom_beyond_those_A": 3.46, "Voronoi_volume_A3": 14.0}, "nearest_atom_to_that_site_now_A": 2.18, "over_the_lowest_form_eV": {"r²SCAN": 0.63}}, {"form": "I", "antisites": ["Ni on Si, 3.5 Å from the empty site", "Si on Ni, 4.4 Å from the empty site"], "element_of_the_empty_site": "Ni", "emptiest_Ni_site_before_it_was_emptied": {"height_A": 0.18, "neighbours_A": {"Si": [2.25, 2.34, 2.38, 2.46, 2.49, 2.9], "Ni": [2.43, 2.51, 2.72]}, "next_atom_beyond_those_A": 3.46, "Voronoi_volume_A3": 13.3}, "nearest_atom_to_that_site_now_A": 2.13, "over_the_lowest_form_eV": {"r²SCAN": 0.94}}, {"form": "J", "emptiest_Ni_site_before_it_was_emptied": {"height_A": 0.88, "neighbours_A": {"Si": [2.25, 2.33, 2.33, 2.35, 2.37, 2.39, 2.41], "Ni": [2.51]}, "next_atom_beyond_those_A": 3.72, "Voronoi_volume_A3": 11.9}, "nearest_atom_to_that_site_now_A": 1.9, "host_atoms_well_off_their_sites": 1, "over_the_lowest_form_eV": {"r²SCAN": 0.95}}, {"form": "K", "antisites": ["Ni on Si, 3.5 Å from the empty site", "Si on Ni, 4.4 Å from the empty site"], "atoms_between_sites": ["Si"], "element_of_the_empty_site": "Ni", "emptiest_Ni_site_before_it_was_emptied": {"height_A": 0.18, "neighbours_A": {"Si": [2.25, 2.34, 2.38, 2.46, 2.49, 2.9], "Ni": [2.43, 2.51, 2.72]}, "next_atom_beyond_those_A": 3.46, "Voronoi_volume_A3": 13.3}, "nearest_atom_to_that_site_now_A": 1.5, "host_atoms_well_off_their_sites": 1, "over_the_lowest_form_eV": {"r²SCAN": 1.16}}, {"form": "L", "antisites": ["Ni on Si, 2.3 Å from the empty site"], "atoms_between_sites": ["Si", "Si"], "element_of_the_empty_site": "Ni", "emptiest_Ni_site_before_it_was_emptied": {"height_A": 0.98, "neighbours_A": {"Si": [2.27, 2.28, 2.32, 2.38, 2.39, 2.45, 2.56], "Ni": [2.72]}, "next_atom_beyond_those_A": 3.65, "Voronoi_volume_A3": 13.3}, "nearest_atom_to_that_site_now_A": 1.95, "over_the_lowest_form_eV": {"r²SCAN": 1.27}}, {"form": "M", "emptiest_Ni_site_before_it_was_emptied": {"height_A": 0.88, "neighbours_A": {"Si": [2.25, 2.33, 2.33, 2.35, 2.37, 2.39, 2.41], "Ni": [2.51]}, "next_atom_beyond_those_A": 3.72, "Voronoi_volume_A3": 11.9}, "nearest_atom_to_that_site_now_A": 2.13, "host_atoms_well_off_their_sites": 1, "over_the_lowest_form_eV": {"r²SCAN": 2.32}}, {"form": "N", "emptiest_Ni_site_before_it_was_emptied": {"height_A": 0.88, "neighbours_A": {"Si": [2.25, 2.33, 2.33, 2.35, 2.37, 2.39, 2.41], "Ni": [2.51]}, "next_atom_beyond_those_A": 3.72, "Voronoi_volume_A3": 11.9}, "nearest_atom_to_that_site_now_A": 2.02, "host_atoms_well_off_their_sites": 2, "over_the_lowest_form_eV": {"r²SCAN": 2.38}}], "main_hops": [{"hop": 1, "between_forms": ["K", "I"], "atoms_that_move_A": [["Si", 1.4]], "Si_at_the_top": {"height_A": 0.04, "neighbours_A": {"Ni": [2.23, 2.23], "Si": [2.36]}, "next_atom_beyond_those_A": 2.69, "Voronoi_volume_A3": 16.0, "Bader_charge_e": 0.35}, "top_over_its_two_ends_eV": {"r²SCAN": [0.13, 0.35]}, "top_over_the_lowest_form_eV": {"r²SCAN": 1.29}}, {"hop": 2, "between_forms": ["L", "K"], "atoms_that_move_A": [["Si", 2.09]], "Si_at_the_top": {"height_A": 0.44, "neighbours_A": {"Ni": [2.17, 2.27], "Si": [2.29, 2.38, 2.46, 2.69]}, "next_atom_beyond_those_A": 3.0, "Voronoi_volume_A3": 14.9, "Bader_charge_e": 0.34}, "top_over_its_two_ends_eV": {"r²SCAN": [0.25, 0.37]}, "top_over_the_lowest_form_eV": {"r²SCAN": 1.53}}, {"hop": 3, "between_forms": ["A", "J"], "atoms_that_move_A": [["Ni", 3.02]], "Ni_at_the_top": {"height_A": 0.78, "neighbours_A": {"Si": [2.21, 2.39, 2.46, 2.48, 2.61, 2.86]}, "next_atom_beyond_those_A": 2.89, "Voronoi_volume_A3": 15.2, "Bader_charge_e": -0.27}, "top_over_its_two_ends_eV": {"r²SCAN": [1.67, 0.72]}, "top_over_the_lowest_form_eV": {"r²SCAN": 1.67}}, {"hop": 4, "between_forms": ["G", "I"], "atoms_that_move_A": [["Ni", 3.43], ["Si", 2.08], ["Ni", 1.16], ["Si", 0.93]], "Ni_at_the_top": {"height_A": 1.38, "neighbours_A": {"Si": [2.17, 2.19, 2.21, 2.23, 2.29]}, "next_atom_beyond_those_A": 2.81, "Voronoi_volume_A3": 13.9, "Bader_charge_e": -0.81}, "top_over_its_two_ends_eV": {"r²SCAN": [1.17, 0.75]}, "top_over_the_lowest_form_eV": {"r²SCAN": 1.7}}, {"hop": 5, "between_forms": ["L", "H"], "atoms_that_move_A": [["Ni", 2.21], ["Si", 1.08]], "Ni_at_the_top": {"height_A": 1.74, "neighbours_A": {"Si": [2.25, 2.26, 2.33, 2.37]}, "next_atom_beyond_those_A": 2.74, "Voronoi_volume_A3": 15.1, "Bader_charge_e": -0.32}, "top_over_its_two_ends_eV": {"r²SCAN": [0.47, 1.11]}, "top_over_the_lowest_form_eV": {"r²SCAN": 1.74}}, {"hop": 6, "between_forms": ["M", "N"], "atoms_that_move_A": [["Ni", 1.37], ["Si", 1.22]], "Ni_at_the_top": {"height_A": 0.04, "neighbours_A": {"Si": [2.22, 2.25, 2.38, 2.44, 2.64, 2.8], "Ni": [2.44, 2.72]}, "next_atom_beyond_those_A": 3.05, "Voronoi_volume_A3": 13.9, "Bader_charge_e": -0.4}, "top_over_its_two_ends_eV": {"r²SCAN": [0.21, 0.15]}, "top_over_the_lowest_form_eV": {"r²SCAN": 2.53}}, {"hop": 7, "between_forms": ["M", "J"], "atoms_that_move_A": [["Ni", 2.46], ["Ni", 1.18]], "Ni_at_the_top": {"height_A": 0.84, "neighbours_A": {"Si": [2.19, 2.27, 2.33, 2.36, 2.61], "Ni": [2.58]}, "next_atom_beyond_those_A": 2.96, "Voronoi_volume_A3": 14.7, "Bader_charge_e": -0.38}, "top_over_its_two_ends_eV": {"r²SCAN": [0.38, 1.76]}, "top_over_the_lowest_form_eV": {"r²SCAN": 2.71}}, {"hop": 8, "between_forms": ["G", "N"], "atoms_that_move_A": [["Ni", 2.79]], "Ni_at_the_top": {"height_A": 0.14, "neighbours_A": {"Si": [2.21, 2.21, 2.23, 2.3, 2.59, 2.85]}, "next_atom_beyond_those_A": 3.3, "Voronoi_volume_A3": 15.2, "Bader_charge_e": -0.5}, "top_over_its_two_ends_eV": {"r²SCAN": [2.3, 0.45]}, "top_over_the_lowest_form_eV": {"r²SCAN": 2.83}}], "lowest_route_along_[001]": {"hops_in_a_repeat": 7, "repeat_A": {"[001]": 5.39, "[1-30]": 0.0}, "highest_hop": 5, "migration_barrier_eV": {"r²SCAN": 1.74, "PBEsol": 1.58, "RPBE": 1.4}}, "lowest_route_along_[1-30]": {"hops_in_a_repeat": 5, "repeat_A": {"[001]": 0.0, "[1-30]": 8.52}, "highest_hop": 8, "migration_barrier_eV": {"r²SCAN": 2.83, "PBEsol": 2.47, "RPBE": 2.35}}}], "result": {"in the perfect crystal": {"migration_barrier_eV": {"r²SCAN": 2.23, "PBEsol": 2.15, "RPBE": 1.84}}, "along [001]": {"migration_barrier_eV": {"r²SCAN": 1.74, "PBEsol": 1.58, "RPBE": 1.4}}, "along [1-30]": {"migration_barrier_eV": {"r²SCAN": 2.83, "PBEsol": 2.47, "RPBE": 2.35}}, "segregation_energy_eV_negative_if_bound": {"r²SCAN": -1.14, "PBEsol": -0.88, "RPBE": -0.85}, "easiest_top_over_the_lowest_state_in_the_perfect_crystal_eV": {"r²SCAN": 0.6, "PBEsol": 0.7, "RPBE": 0.55}, "easiest_direction_less_the_perfect_crystal_eV": {"r²SCAN": -0.49, "PBEsol": -0.57, "RPBE": -0.45}, "agreement": "The methods agree on the sign. In r²SCAN, PBEsol and RPBE the migration barrier is lower along the boundary. They span 0.12 eV, or 21% of the largest.", "with_the_segregation_energy_counted": {"about": "That difference plus the segregation energy is the change in the activation energy of the flux that this defect carries, while it's dilute and in equilibrium with the perfect crystal. A strongly bound one soon fills its sites, and then gains less. Another defect may carry more.", "easiest_direction_less_the_perfect_crystal_eV": {"r²SCAN": -1.63, "PBEsol": -1.44, "RPBE": -1.3}, "agreement": "The methods agree on the sign. In r²SCAN, PBEsol and RPBE that flux has a lower activation energy along the boundary. They span 0.33 eV, or 20% of the largest."}, "log10_rates": {"about": "The common logarithm of (kT/h) exp(−E/kT), per second, with that migration barrier as E. The prefactor is assumed, and entropies and correlation are left out, so it may be off by a few powers of ten. It's for a defect that is already there.", "at_100_C": {"easiest direction": {"r²SCAN": -10.6, "PBEsol": -8.4, "RPBE": -6.0, "spread": 4.6}, "perfect crystal": {"r²SCAN": -17.2, "PBEsol": -16.1, "RPBE": -12.0, "spread": 5.2}}, "at_400_C": {"easiest direction": {"r²SCAN": 0.1, "PBEsol": 1.3, "RPBE": 2.7, "spread": 2.6}, "perfect crystal": {"r²SCAN": -3.5, "PBEsol": -2.9, "RPBE": -0.6, "spread": 2.9}}}}, "structures": {"of": "the Ni vacancy, at the boundary, relaxed in r²SCAN", "cell_A": [[5.3861, 8.5162, 0.0], [-5.3861, 8.5162, 0.0], [0.0, 0.0, 24.5604]], "boundary_at_z_A": 12.28, "symbols": "Si Si Si Si Si Si Si Si Si Si Si Si Si Si Si Si Ni Ni Ni Ni Ni Ni Ni Ni Ni Ni Si Si Si Si Si Si Si Si Si Si Si Si Si Si Si Si Si Si Si Si Si Si Si Si Si Si Si Si Si Si Si Si Si Si Si Si Si Si Si Si Si Si Si Si Si Si Si Si Si Si Si Si Si Si Si Si Si Si Si Si Si Si Si Si Si Si Si Si Si Si Si Si Si Si Si Si Si Si Si Si Si Si Si Si Si Si Si Si Si Si Si Si Si Si Si Si Ni Ni Ni Ni Ni Ni Ni Ni Ni Ni Ni Ni Ni Ni Ni Ni Ni Ni Ni Ni Ni Ni Ni Ni Ni Ni Ni Ni Ni Ni Ni Ni Ni Ni Ni Ni Ni Ni Ni Ni Ni Ni Ni Ni Ni", "lowest_form_A": [[1.49, 0.48, 1.1], [3.96, 0.62, 1.16], [1.39, 1.93, 22.72], [4.0, 2.03, 22.74], [3.91, 4.52, 23.6], [1.41, 4.79, 23.68], [4.14, 7.03, 24.36], [0.13, 2.95, 24.47], [1.49, 9.0, 1.1], [3.96, 9.14, 1.16], [1.39, 10.44, 22.72], [4.0, 10.54, 22.74], [3.91, 13.04, 23.6], [1.41, 13.3, 23.68], [4.14, 15.54, 24.36], [0.13, 11.46, 24.47], [2.83, 5.17, 0.98], [0.07, 2.16, 1.95], [5.24, 6.17, 22.59], [2.83, 0.36, 23.68], [1.24, 7.05, 24.38], [2.83, 13.69, 0.98], [0.07, 10.68, 1.95], [5.24, 14.68, 22.59], [2.83, 8.87, 23.68], [1.24, 15.56, 24.38], [1.43, 6.65, 2.03], [4.09, 6.66, 2.14], [4.09, 3.99, 2.63], [1.47, 4.0, 2.64], [1.41, 1.5, 3.69], [4.14, 1.5, 3.72], [1.41, 7.41, 4.59], [4.14, 7.43, 4.63], [1.43, 4.87, 5.33], [4.12, 4.87, 5.33], [4.11, 2.32, 6.21], [1.46, 2.31, 6.21], [4.12, 8.26, 7.12], [1.42, 8.25, 7.12], [4.13, 5.68, 7.91], [1.41, 5.67, 7.92], [1.45, 3.15, 8.7], [4.16, 3.13, 8.76], [1.45, 0.58, 9.62], [4.1, 0.6, 9.79], [4.03, 6.56, 10.43], [1.41, 6.47, 10.45], [1.52, 3.96, 11.32], [4.02, 3.73, 11.43], [1.15, 1.47, 12.11], [5.3, 5.61, 12.2], [3.91, 8.04, 13.38], [1.41, 7.92, 13.41], [4.02, 1.82, 14.21], [1.37, 1.88, 14.42], [1.33, 4.53, 14.92], [3.94, 4.54, 14.91], [3.97, 7.04, 15.96], [1.26, 7.03, 15.99], [4.0, 1.13, 16.85], [1.26, 1.09, 16.9], [3.96, 3.65, 17.59], [1.29, 3.65, 17.6], [1.28, 6.22, 18.49], [3.94, 6.21, 18.49], [1.27, 0.26, 19.38], [3.97, 0.26, 19.39], [1.27, 2.84, 20.19], [3.99, 2.83, 20.19], [3.95, 5.37, 20.96], [1.25, 5.36, 20.99], [3.97, 7.95, 21.88], [1.31, 7.91, 22.08], [1.43, 15.16, 2.03], [4.09, 15.18, 2.14], [4.09, 12.51, 2.63], [1.47, 12.51, 2.64], [1.41, 10.01, 3.69], [4.14, 10.02, 3.72], [1.4, 15.93, 4.59], [4.14, 15.94, 4.63], [1.43, 13.39, 5.33], [4.11, 13.39, 5.33], [4.1, 10.82, 6.21], [1.45, 10.83, 6.22], [4.12, 16.77, 7.12], [1.43, 16.78, 7.11], [4.12, 14.19, 7.92], [1.4, 14.2, 7.92], [1.42, 11.66, 8.72], [4.12, 11.68, 8.72], [1.4, 9.06, 9.62], [4.09, 9.12, 9.78], [4.01, 15.11, 10.47], [1.41, 15.05, 10.47], [1.46, 12.52, 11.34], [3.98, 12.27, 11.38], [1.57, 10.08, 12.01], [5.3, 14.06, 12.19], [3.95, 16.59, 13.4], [1.47, 16.44, 13.45], [3.97, 10.4, 14.31], [1.24, 10.36, 14.35], [1.31, 13.06, 14.91], [3.95, 13.04, 14.92], [3.99, 15.54, 15.96], [1.26, 15.54, 16.0], [3.98, 9.62, 16.85], [1.25, 9.62, 16.88], [3.97, 12.16, 17.59], [1.28, 12.16, 17.59], [1.28, 14.72, 18.48], [3.94, 14.73, 18.48], [1.27, 8.78, 19.38], [3.96, 8.77, 19.39], [1.27, 11.36, 20.18], [3.99, 11.35, 20.19], [3.95, 13.88, 20.96], [1.25, 13.88, 20.99], [3.97, 16.46, 21.87], [1.31, 16.43, 22.08], [2.78, 8.31, 3.02], [0.09, 5.72, 3.65], [2.77, 3.21, 4.5], [0.1, 0.62, 5.44], [2.76, 6.56, 6.27], [0.08, 4.01, 7.0], [2.81, 1.43, 7.92], [0.05, 7.36, 8.77], [2.79, 4.8, 9.55], [0.14, 2.35, 10.31], [2.62, 8.11, 11.39], [2.63, 3.36, 13.27], [5.34, 6.39, 14.23], [2.62, 0.21, 15.32], [5.31, 2.82, 15.92], [2.62, 5.33, 16.79], [5.29, 7.91, 17.71], [2.64, 1.97, 18.54], [5.31, 4.5, 19.27], [2.58, 7.09, 20.21], [5.35, 1.13, 21.05], [2.62, 3.7, 21.84], [2.78, 16.83, 3.02], [0.09, 14.23, 3.66], [2.77, 11.72, 4.51], [0.1, 9.13, 5.44], [2.76, 15.07, 6.27], [0.08, 12.53, 7.01], [2.78, 9.94, 7.94], [0.06, 15.91, 8.77], [2.76, 13.34, 9.57], [0.15, 10.82, 10.4], [2.62, 16.72, 11.42], [4.08, 10.02, 12.08], [2.6, 11.9, 13.29], [5.34, 14.86, 14.23], [2.59, 8.74, 15.27], [5.33, 11.31, 15.92], [2.63, 13.83, 16.78], [5.3, 16.43, 17.7], [2.64, 10.48, 18.53], [5.31, 13.02, 19.27], [2.58, 15.61, 20.2], [5.35, 9.65, 21.05], [2.62, 12.22, 21.83]], "top_of_the_easiest_route_A": [[1.49, 0.48, 1.1], [3.96, 0.62, 1.16], [1.39, 1.93, 22.72], [4.0, 2.03, 22.74], [3.91, 4.52, 23.6], [1.41, 4.79, 23.68], [4.14, 7.03, 24.36], [0.13, 2.95, 24.47], [1.49, 9.0, 1.1], [3.96, 9.14, 1.16], [1.39, 10.44, 22.72], [4.0, 10.54, 22.74], [3.91, 13.04, 23.6], [1.41, 13.3, 23.68], [4.14, 15.54, 24.36], [0.13, 11.46, 24.47], [2.83, 5.17, 0.98], [0.07, 2.16, 1.95], [5.24, 6.17, 22.59], [2.83, 0.36, 23.68], [1.24, 7.05, 24.38], [2.83, 13.69, 0.98], [0.07, 10.68, 1.95], [5.24, 14.68, 22.59], [2.83, 8.87, 23.68], [1.24, 15.56, 24.38], [1.43, 6.64, 2.03], [4.09, 6.65, 2.14], [4.08, 3.98, 2.63], [1.47, 3.99, 2.63], [1.4, 1.48, 3.69], [4.14, 1.49, 3.71], [1.41, 7.4, 4.58], [4.13, 7.41, 4.62], [1.42, 4.85, 5.32], [4.11, 4.85, 5.34], [4.1, 2.28, 6.19], [1.45, 2.29, 6.2], [4.1, 8.25, 7.12], [1.41, 8.23, 7.11], [4.12, 5.66, 7.89], [1.4, 5.65, 7.9], [1.44, 3.1, 8.67], [4.15, 3.08, 8.76], [1.42, 0.52, 9.59], [4.09, 0.52, 9.63], [4.07, 6.49, 10.42], [1.39, 6.41, 10.43], [1.48, 3.92, 11.27], [4.01, 3.92, 11.32], [1.08, 1.41, 12.13], [5.54, 5.53, 12.2], [3.9, 7.97, 13.35], [1.44, 7.76, 13.43], [4.05, 1.88, 14.42], [1.39, 1.89, 14.43], [1.37, 4.5, 14.91], [3.95, 4.55, 14.9], [3.99, 7.08, 15.95], [1.25, 7.09, 15.98], [4.04, 1.13, 16.89], [1.28, 1.09, 16.91], [3.98, 3.68, 17.6], [1.31, 3.67, 17.6], [1.3, 6.23, 18.48], [3.95, 6.22, 18.49], [1.28, 0.27, 19.39], [3.98, 0.27, 19.4], [1.28, 2.85, 20.19], [4.0, 2.84, 20.2], [3.94, 5.37, 20.97], [1.26, 5.37, 20.99], [3.98, 7.95, 21.87], [1.31, 7.91, 22.08], [1.42, 15.15, 2.03], [4.09, 15.17, 2.14], [4.08, 12.5, 2.64], [1.46, 12.5, 2.64], [1.4, 10.0, 3.69], [4.13, 10.01, 3.71], [1.39, 15.92, 4.58], [4.13, 15.92, 4.61], [1.41, 13.35, 5.34], [4.11, 13.36, 5.31], [4.07, 10.8, 6.22], [1.44, 10.81, 6.23], [4.12, 16.73, 7.07], [1.41, 16.74, 7.09], [4.1, 14.16, 7.9], [1.39, 14.16, 7.91], [1.39, 11.63, 8.79], [4.1, 11.65, 8.72], [1.42, 9.02, 9.66], [4.07, 9.06, 9.75], [4.01, 15.04, 10.46], [1.44, 15.04, 10.44], [1.6, 12.15, 11.89], [3.93, 12.15, 11.31], [1.35, 9.77, 12.23], [5.23, 13.93, 12.2], [4.06, 1.46, 12.11], [1.46, 16.41, 13.46], [3.98, 10.43, 14.26], [3.9, 16.4, 13.47], [1.27, 13.08, 15.05], [3.86, 12.94, 15.03], [4.02, 15.53, 16.02], [1.27, 15.56, 16.02], [3.99, 9.62, 16.82], [1.28, 9.67, 16.78], [4.0, 12.17, 17.59], [1.29, 12.18, 17.63], [1.28, 14.74, 18.53], [3.96, 14.76, 18.53], [1.3, 8.8, 19.35], [3.97, 8.79, 19.38], [1.28, 11.36, 20.18], [4.0, 11.35, 20.18], [3.95, 13.89, 20.96], [1.26, 13.89, 21.0], [3.98, 16.47, 21.88], [1.31, 16.43, 22.09], [2.78, 8.3, 3.01], [0.08, 5.7, 3.65], [2.76, 3.19, 4.5], [0.07, 0.6, 5.44], [2.76, 6.54, 6.26], [0.07, 3.98, 7.0], [2.8, 1.39, 7.9], [0.04, 7.33, 8.76], [2.78, 4.76, 9.52], [0.13, 2.28, 10.28], [2.65, 8.0, 11.35], [2.68, 3.24, 13.13], [5.36, 6.36, 14.23], [2.67, 0.22, 15.3], [5.33, 2.86, 15.96], [2.64, 5.37, 16.76], [5.31, 7.91, 17.71], [2.65, 1.99, 18.54], [5.31, 4.52, 19.3], [2.6, 7.1, 20.2], [5.36, 1.14, 21.05], [2.62, 3.7, 21.84], [2.77, 16.82, 3.02], [0.08, 14.21, 3.66], [2.76, 11.7, 4.51], [0.09, 9.1, 5.43], [2.75, 15.04, 6.25], [0.06, 12.47, 7.03], [2.75, 9.93, 7.95], [0.05, 15.87, 8.75], [2.75, 13.32, 9.53], [0.08, 10.73, 10.49], [2.69, 16.78, 11.4], [4.1, 9.91, 12.07], [1.86, 11.16, 14.02], [5.3, 14.74, 14.25], [2.63, 8.76, 15.21], [5.37, 11.29, 15.93], [2.64, 13.88, 16.86], [5.32, 16.45, 17.72], [2.66, 10.5, 18.51], [5.33, 13.03, 19.27], [2.6, 15.63, 20.23], [5.35, 9.65, 21.05], [2.62, 12.22, 21.83]]}, "run_times": ["search for forms and paths on the learned potential PET-MAD (167 atoms): 7,969 s on 16 vCPUs (Intel Xeon).", "r²SCAN relaxations of forms, paths and saddles in the DFT code, 39 runs (95 to 167 atoms): 185 to 6,850 s each on 8 vCPUs (AMD EPYC, Intel Xeon).", "search for forms and paths on the learned potential PET-MAD, 11 runs (95 to 167 atoms): 4 to 1,822 s each on 8 vCPUs (AMD EPYC).", "r²SCAN single point, with a search for lower electronic states, in the DFT code, 22 runs (167 atoms): 479 to 3,306 s each on 16 vCPUs (AMD EPYC, Intel Xeon).", "PBEsol stresses of the perfect crystal, for its lattice, in the DFT code (3 atoms): 6 s on 16 vCPUs (AMD EPYC).", "PBEsol single point, with a search for lower electronic states, in the DFT code, 2 runs (167 atoms): 349 to 716 s each on 16 vCPUs (AMD EPYC, Intel Xeon).", "PBEsol single point, with a search for lower electronic states, in the DFT code, 2 runs (167 atoms): 18 to 19 s each on one H100.", "RPBE stresses of the perfect crystal, for its lattice, in the DFT code (3 atoms): 6 s on 16 vCPUs (AMD EPYC).", "RPBE single point, with a search for lower electronic states, in the DFT code, 3 runs (167 atoms): 21 to 23 s each on one H100.", "RPBE single point, with a search for lower electronic states, in the DFT code (167 atoms): 301 s on 16 vCPUs (Intel Xeon).", "r²SCAN single point, with a search for lower electronic states, in the DFT code (168 atoms): 42 s on one H200.", "PBEsol single point, with a search for lower electronic states, in the DFT code (168 atoms): 24 s on one H200.", "RPBE single point, with a search for lower electronic states, in the DFT code (168 atoms): 18 s on one H200.", "r²SCAN single point, with a search for lower electronic states, in the DFT code, 11 runs (95 to 96 atoms): 441 to 588 s each on 8 vCPUs (AMD EPYC).", "PBEsol single point, with a search for lower electronic states, in the DFT code, 3 runs (95 to 96 atoms): 206 to 219 s each on 8 vCPUs (AMD EPYC).", "RPBE single point, with a search for lower electronic states, in the DFT code, 3 runs (95 to 96 atoms): 197 to 214 s each on 8 vCPUs (AMD EPYC)."]}